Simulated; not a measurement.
{"film": "amorphous In–Ga–Zn oxide (In:Ga:Zn = 1:4:1)", "defect": "an oxygen vacancy", "series": "Oxygen vacancies in amorphous In–Ga–Zn oxide (In:Ga:Zn = 1:4:1), from site to site", "method": "Plane-wave PAW DFT in our DFT code, at the one k-point (¼, ¼, ¼) and at the film's own fixed lattice. r²SCAN found the structures, with the middle of a smooth cutoff at 330 eV in the searches and then at 540 eV. HSE06, DD-PBE0 and HISS are single points at those structures, at 510 eV. DD-PBE0 has 1/ε∞ = 0.294 of exact exchange, by the film's calculated ε∞, and HISS is a double range-separated hybrid. An even number of electrons was relaxed without spin, and then tested for a lower magnetic state in r²SCAN, but in the hybrids only at saddles with a narrow gap. \"HSE06, relaxed\" is no single point, but has each structure converged again in HSE06. At each charge DFT relaxed starting structures about the site, and for a full shell that stayed there a learned potential proposed more. The lowest form at the site was taken, which needn't be the lowest in the cell. Where hops were searched, it then settled, step by step, into any lower minimum that it reaches with its electrons kept, either over less than 0.2 eV or, if that minimum is no hop away, by a way no higher than its lowest hop. Values are for the settled form unless they say otherwise. A vacancy lies at that O site of the perfect film which is left over when all O are matched to those by the least movement, so it can move while trapped electrons stay on some of the same metals. An ionised one often settles at another site, and its main level then includes that move. Annealing, which wasn't done, would let an ionised one find lower sites and the glass close up further about it, and so raise its levels. A hop moves an O or H by over 1.5 Å to another site, or changes what an H is bonded to. It keeps any trapped electrons at every minimum and saddle on its way, and in r²SCAN has a barrier back of at least 0.15 eV. Its barrier is r²SCAN's highest saddle over the start, with no zero-point energy or correction for images. Where it has several, those within 0.1 eV of that one were tested too, and some lower ones, as where its prefactor is large. Its rate adds the waiting time over any of them that lengthens the wait by a quarter or more in some method. An untested one may still be the slowest. A rate is along that one way, and counts no time in any minimum but the start. A hop's end may fall further. A single hop may be undone, so these aren't the activation energies of diffusion. Climbing-image nudged elastic bands (NEBs) ran towards the likeliest neighbouring minima. A saddle was sought at each hump, and any that converged was relaxed down both sides, until saddles, or NEBs with no hump, joined the two ends, or a few rounds had run. The lowest hops found are given, with each sort of end in turn. Rates are from harmonic transition-state theory with quantum modes and no thermal expansion, times Skodje and Truhlar's tunnelling factor for a parabolic barrier. A prefactor is one saddle's rate divided by exp(−barrier/kT), so it includes the zero-point energy, which the barrier leaves out. Every method's rate has r²SCAN's prefactor, in which any other mode within 15 cm⁻¹ of zero counts as 15. The modes are the whole cell's, at the lower cutoff. Structures and charges are r²SCAN's. In, Ga and Zn count as bonded to O within 2.65, 2.35 and 2.5 Å, and to H within 2.45, 2.2 and 2.25. A bond to O is broken or made if it passes that by 0.15 Å on both sides. Coordinates are in Å from the O, the vacant site, the H or the middle of two H.", "film's_making": "The film is modelled by 8 cubic, periodic and stoichiometric cells of 174 atoms, with no surface and no hydrogen of their own. A learned potential cooled each from a melt, at 10 K/ps from 1,900 to 700 K, at no pressure. r²SCAN relaxed the cells to zero pressure, though a cube keeps a shear stress of about 1 GPa, and aged them: it put a vacancy (neutral, and +2) or a proton at each O, or a hydride beside each metal atom, relaxed, undid that and relaxed again, and kept any form that was over 0.04 eV lower with no O–O or metal–metal bond. A wider search can still find lower ones. A sputtered or ALD film isn't made so, and its structure may differ.", "known_errors": "At 34 sites r²SCAN's search was repeated with twice the effort and another seed. Of their 50 lowest barriers, 37 stayed within 0.05 eV. The rest moved by a median of 24%, and three several-fold, mostly as the defect began in another form. At the full cutoff and with opposite finite differences, 12 hops' r²SCAN prefactors moved by 0.08 of a decade (root mean square; 20%), but the harmonic approximation itself wasn't tested. Converged again in cells eight times as large, in r²SCAN at the lower cutoff, 61 barriers moved by 0.10 eV (root mean square; 12% of their mean), and most where the defect rearranges the film widely. Nine more had saddles whose filled level lay over r²SCAN's conduction edge or within 0.3 eV of it, and at least four of those ionised. Even with their electrons kept at the defect, the nine fell by 25% on average (17% in HSE06 at those structures), and two by over 75%. At the same structures, 31 r²SCAN barriers differed in VASP by 0.05 eV (root mean square; 6%). Against the RPA at the same structures, 36 barriers of defects with H were on average 12% lower in r²SCAN, and 7 to 8% in HSE06 and DD-PBE0, while HISS's scattered by 12%. For 24 of bare vacancies, the root mean square difference was 5% in HSE06 and DD-PBE0, 10% in r²SCAN and 14% in HISS. ", "lab_check": "We found no measured barrier or rate that is known to be this defect's, so these values are unchecked. Models of films' anneals and transistors' drift that were built on like calculations have missed their tests against measurements.", "cell": {"atoms": "In12 Ga48 Zn12 O102", "side_Å": 13.08, "film's_density_g/cm³": 5.53}, "site": "cell 6, site 145 (Ga3), an O that was chosen at random, apart from its cell's others", "charges": [{"charge": "+2", "start": {"vacant_O_site_in_the_perfect_film,_which_isn't_the_chosen_one": {"its_metals_(and_how_many_O_each_has)": "Ga at 1.87 Å (4 O), Ga at 1.91 Å (6 O), In at 2.02 Å (4 O)", "Bader_charge_e": -1.3, "electron's_potential_energy_over_the_mean_at_O_eV": 0.22}}, "search": "18 relaxations at neighbouring places, 44 NEBs and 57 saddles", "hops": [{"hop": "the vacancy moves", "saddles_on_the_way": 1, "film's_change": {"furthest_move": "O by 1.60 Å", "move_over_0.5_Å": "2 O and 1 In", "bonds_broken": "1 In–O and 1 Ga–O", "bonds_made": "1 In–O and 2 Ga–O"}, "saddle": {"its_unstable_mode_moves_most": "O", "moving_O's_metals": "Ga at 1.81 Å (4 O), In at 2.06 Å (5 O)", "atoms_within_3.5_Å_of_the_moving_O_xyz": "O 0.00 0.00 0.00; Ga -0.85 -1.23 1.01; In 0.56 1.33 -1.48; O -2.50 -0.26 1.32; O -0.99 -2.70 -0.15; Ga -0.97 -1.93 -2.01; O 0.99 2.83 -0.06; O 2.48 0.26 -2.02; O -1.50 1.92 -2.11; O 0.99 -2.20 -2.15; In 0.47 2.75 1.95; O -0.61 -1.84 2.88; O -2.83 -1.23 -1.59; O 2.00 -2.21 1.81", "imaginary_wavenumber_cm⁻¹": 122}, "end": {"metals_about_the_emptied_site": "InGaZn"}, "end_over_the_start_eV": {"r²SCAN": -0.05, "HSE06": -0.03, "DD-PBE0": -0.07, "HISS": -0.11, "HSE06, relaxed": -0.05}, "barrier_eV": {"r²SCAN": 0.5, "HSE06": 0.49, "DD-PBE0": 0.47, "HISS": 0.43, "HSE06, relaxed": 0.49}, "barrier's_range_across_methods": {"eV": 0.07, "percent_of_their_mean": 15}, "zero-point_change_eV": 0.01, "rates": {"100 °C": {"prefactor_THz": 3.3, "log10_of_the_rate_per_second": {"r²SCAN": 5.7, "HSE06": 5.9, "DD-PBE0": 6.2, "HISS": 6.7, "HSE06, relaxed": 5.9}, "range_in_decades": 1.0}, "250 °C": {"prefactor_THz": 3.7, "log10_of_the_rate_per_second": {"r²SCAN": 7.7, "HSE06": 7.8, "DD-PBE0": 8.1, "HISS": 8.4, "HSE06, relaxed": 7.9}, "range_in_decades": 0.7}, "400 °C": {"prefactor_THz": 4.0, "log10_of_the_rate_per_second": {"r²SCAN": 8.8, "HSE06": 8.9, "DD-PBE0": 9.1, "HISS": 9.4, "HSE06, relaxed": 8.9}, "range_in_decades": 0.5}}}, {"hop": "the vacancy moves", "saddles_on_the_way": 1, "film's_change": {"furthest_move": "O by 1.76 Å", "move_over_0.5_Å": "3 O and 1 Ga", "bonds_broken": "2 Ga–O", "bonds_made": "2 Ga–O"}, "saddle": {"its_unstable_mode_moves_most": "O", "moving_O's_metals": "In at 2.02 Å (5 O), In at 2.06 Å (6 O)", "atoms_within_3.5_Å_of_the_moving_O_xyz": "O 0.00 0.00 0.00; In 1.97 -0.07 0.46; In -1.45 -0.92 -1.12; O 0.03 -2.41 -1.85; O -1.52 -2.71 0.23; O 2.69 1.07 -1.34; Ga -0.99 3.04 -0.47; O 2.32 1.47 1.82; O -3.25 -0.50 0.20; O -1.88 0.49 -2.71; Ga 0.30 -3.35 -0.21; O 1.70 -1.10 2.70; O -0.05 2.83 -2.02", "imaginary_wavenumber_cm⁻¹": 86}, "end": {"metals_about_the_emptied_site": "In2Ga"}, "end_over_the_start_eV": {"r²SCAN": 0.03, "HSE06": -0.08, "DD-PBE0": -0.2, "HISS": -0.37, "HSE06, relaxed": -0.09}, "barrier_eV": {"r²SCAN": 0.82, "HSE06": 0.75, "DD-PBE0": 0.7, "HISS": 0.61, "HSE06, relaxed": 0.74}, "barrier's_range_across_methods": {"eV": 0.2, "percent_of_their_mean": 28}, "zero-point_change_eV": 0.04, "rates": {"100 °C": {"prefactor_THz": 3.1, "log10_of_the_rate_per_second": {"r²SCAN": 1.5, "HSE06": 2.4, "DD-PBE0": 3.1, "HISS": 4.2, "HSE06, relaxed": 2.5}, "range_in_decades": 2.8}, "250 °C": {"prefactor_THz": 4.2, "log10_of_the_rate_per_second": {"r²SCAN": 4.7, "HSE06": 5.4, "DD-PBE0": 5.9, "HISS": 6.7, "HSE06, relaxed": 5.5}, "range_in_decades": 2.0}, "400 °C": {"prefactor_THz": 4.7, "log10_of_the_rate_per_second": {"r²SCAN": 6.6, "HSE06": 7.1, "DD-PBE0": 7.5, "HISS": 8.1, "HSE06, relaxed": 7.1}, "range_in_decades": 1.5}}}, {"hop": "the vacancy moves", "saddles_on_the_way": 1, "film's_change": {"furthest_move": "O by 2.11 Å", "move_over_0.5_Å": "2 O, 1 Zn and 1 Ga", "bonds_broken": "1 In–O, 1 Ga–O and 1 Zn–O", "bonds_made": "1 In–O and 1 Zn–O"}, "saddle": {"its_unstable_mode_moves_most": "O", "moving_O's_metals": "Ga at 1.77 Å (4 O), Ga at 1.81 Å (5 O)", "atoms_within_3.5_Å_of_the_moving_O_xyz": "O 0.00 0.00 0.00; Ga -0.30 0.59 1.64; Ga -0.49 -0.26 -1.72; O 1.44 -0.75 -2.08; O -2.48 0.27 -1.29; O -2.00 1.43 1.63; O 0.87 1.81 2.31; O -0.67 -2.10 -2.17; O -0.17 -0.40 3.35; Ga 1.17 -2.53 -1.98; In 1.08 3.00 -1.30; O 2.53 -0.69 2.24; Ga -0.51 -3.33 0.88; O -0.85 0.71 -3.30", "imaginary_wavenumber_cm⁻¹": 126}, "end": {"metals_about_the_emptied_site": "Ga3"}, "end_over_the_start_eV": {"r²SCAN": 0.54, "HSE06": 0.45, "DD-PBE0": 0.38, "HISS": 0.25, "HSE06, relaxed": 0.45}, "barrier_eV": {"r²SCAN": 1.1, "HSE06": 1.0, "DD-PBE0": 0.94, "HISS": 0.8, "HSE06, relaxed": 1.0}, "barrier's_range_across_methods": {"eV": 0.3, "percent_of_their_mean": 31}, "zero-point_change_eV": 0.07, "rates": {"100 °C": {"prefactor_THz": 0.71, "log10_of_the_rate_per_second": {"r²SCAN": -2.9, "HSE06": -1.7, "DD-PBE0": -0.8, "HISS": 1.1, "HSE06, relaxed": -1.7}, "range_in_decades": 4.0}, "250 °C": {"prefactor_THz": 1.1, "log10_of_the_rate_per_second": {"r²SCAN": 1.5, "HSE06": 2.4, "DD-PBE0": 3.0, "HISS": 4.4, "HSE06, relaxed": 2.4}, "range_in_decades": 2.9}, "400 °C": {"prefactor_THz": 1.4, "log10_of_the_rate_per_second": {"r²SCAN": 3.9, "HSE06": 4.6, "DD-PBE0": 5.1, "HISS": 6.2, "HSE06, relaxed": 4.6}, "range_in_decades": 2.2}}}]}, {"charge": "0", "start": {"vacant_O_site_in_the_perfect_film": {"its_metals_(and_how_many_O_each_has)": "Ga at 1.80 Å (4 O), Ga at 1.81 Å (4 O), Ga at 2.03 Å (6 O)", "Bader_charge_e": -1.3, "electron's_potential_energy_over_the_mean_at_O_eV": 0.23}, "trapped_electrons": {"in_a_bond_whose_level_is_mixed_with_r²SCAN's_highest_valence_state,_or_lies_under_it": "Ga with 3 O (and gains 0.64 e), Ga with 3 O (and gains 0.55 e)", "closest_of_those_metals": "Ga–Ga at 2.46 Å, against 3.15 in the perfect film"}}, "search": "12 relaxations at neighbouring places, 28 NEBs and 25 saddles", "ionising": "It can give electrons to the conduction band. In r²SCAN the lowest such way found has its top 1.07 eV over the start. That is only an upper bound, and has no rate, since the band lies well over its true edge at this k-point. That way is lower than any hop that was found at this charge, so in r²SCAN it would probably ionise first.", "hops": [{"hop": "the vacancy moves", "saddles_on_the_way": 1, "film's_change": {"furthest_move": "O by 2.63 Å", "move_over_0.5_Å": "2 O", "bonds_broken": "1 In–O, 2 Ga–O and 1 Zn–O", "bonds_made": "3 Ga–O and 1 Zn–O"}, "saddle": {"its_unstable_mode_moves_most": "O", "moving_O's_metals": "Ga at 1.94 Å (4 O), Ga at 1.95 Å (4 O), In at 2.25 Å (6 O)", "atoms_within_3.5_Å_of_the_moving_O_xyz": "O 0.00 0.00 0.00; Ga 0.65 1.81 -0.26; Ga -1.61 0.68 0.86; In 0.21 -1.76 1.38; O -2.05 -1.03 1.49; O 0.80 1.62 -2.11; In -0.33 -1.73 -2.22; O -2.54 1.19 -0.69; O 0.63 -0.44 2.87; O 2.34 2.05 0.69; O 2.14 -2.36 0.64; O 3.13 -0.06 -1.10; O -2.39 -1.53 -1.88", "imaginary_wavenumber_cm⁻¹": 247}, "end": {"trapped_electrons": {"of_the_highest_filled_level": "In with 4 O has 34% (and gains 0.86 e), In with 5 O has 7% (and gains 0.17 e)", "closest_of_those_metals": "In–In at 3.38 Å, against 3.75 in the perfect film"}, "metals_about_the_emptied_site": "In2Ga"}, "end_over_the_start_eV": {"r²SCAN": 0.17, "HSE06": 0.14, "DD-PBE0": 0.15, "HISS": 0.2, "HSE06, relaxed": 0.17}, "barrier_eV": {"r²SCAN": 1.28, "HSE06": 1.55, "DD-PBE0": 1.77, "HISS": 2.13, "HSE06, relaxed": 1.58}, "barrier's_range_across_methods": {"eV": 0.85, "percent_of_their_mean": 51}, "zero-point_change_eV": -0.08, "rates": {"100 °C": {"prefactor_THz": 210.0, "log10_of_the_rate_per_second": {"HSE06": -6.7, "DD-PBE0": -9.6, "HISS": -14.4, "HSE06, relaxed": -7.0}, "range_in_decades": 7.7}, "250 °C": {"prefactor_THz": 150.0, "log10_of_the_rate_per_second": {"HSE06": -0.8, "DD-PBE0": -2.9, "HISS": -6.3, "HSE06, relaxed": -1.0}, "range_in_decades": 5.5}, "400 °C": {"prefactor_THz": 130.0, "log10_of_the_rate_per_second": {"HSE06": 2.5, "DD-PBE0": 0.9, "HISS": -1.8, "HSE06, relaxed": 2.3}, "range_in_decades": 4.3}}, "notes": ["At the saddle, in r²SCAN, the highest filled level lies over the conduction edge or within 0.3 eV of it, so in a larger cell the band may take its electrons.", "At the saddle, in HISS, two electrons are unpaired, though the structure was found without spin."]}]}], "note_on_the_runs": "A run of rough relaxations has up to four, with the time of all and the steps of the longest.", "run_times": ["rough r²SCAN relaxations of a search, in our DFT code, 9 runs (173 atoms): 465 to 1,711 s each on 4 vCPUs (AMD EPYC, Intel Xeon).", "rough r²SCAN bands, with their saddles and descents, in our DFT code, 72 runs (173 atoms): 298 to 6,349 s each on 4 vCPUs (AMD EPYC, Intel Xeon).", "r²SCAN saddle search and single point, in our DFT code, 5 runs (173 atoms): 194 to 724 s each on 8 vCPUs (AMD EPYC, Intel Xeon).", "single points in HSE06, DD-PBE0, HISS, with the search for lower states, in our DFT code, 8 runs (173 atoms): 42 to 224 s each on one H100.", "HSE06 saddle search and single point, in our DFT code, 4 runs (173 atoms): 29 to 38 s each on one H100.", "r²SCAN relaxation and single point, in our DFT code, 4 runs (173 atoms): 182 to 426 s each on 8 vCPUs (AMD EPYC, Intel Xeon).", "HSE06 relaxation and single point, in our DFT code, 4 runs (173 atoms): 23 to 33 s each on one H100.", "the whole cell's rough r²SCAN force constants, by finite differences, in our DFT code, 6 runs (173 atoms): 203 to 253 s each on one H100."]}